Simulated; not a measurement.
{"series": "The cleavage of hcp crystals on (0 0 0 1), with Mo on their sites, 1 in 4 cells", "what_changes": "the crystal", "about": "These values are gathered from the members' own records, and the series may have further members that aren't given here. A pair of members is compared in the methods that have both. The methods disagree on it if two put it in opposite orders, each by more than any stated margin, and it's otherwise too close to tell if one is within that margin. Signs are counted likewise. A percentage is null where the mean size is within the margin. Agreement between methods doesn't show that they're right.", "quantities": [{"quantity": "the change in the relaxed work of separation, in eV for each guest", "methods_and_checks": [{"for": ["Co"], "about": "The work of separation is the energy to part the crystal at a cut, per unit area, and so is the sum of the two new faces' energies. The rigid one moves the two sides apart with no atom relaxed, and the traction is its slope with the opening. The relaxed work's change for each guest is the guest's energy on the new face less that in the crystal, which is the segregation energy in Rice and Wang's theory of embrittlement. A negative one weakens the crystal. The number of guests is fixed, as in a fast fracture, and every cell is neutral. PBEsol relaxed a member in VASP 6.6.1 (a patched build), and any other functional is a single point on its structures, strained to its own lattice but for HSE06 and r²SCAN+rVV10. On the cases calculated so far, the main method missed its check against published measurements, most of them taken from abstracts or at second hand: against solutes' measured enthalpies of segregation to elements' surfaces, the sign was right in 63 of 69. The size was off by 85% (0.33 eV) at the median of 30, and typically 1.7 times the measured one, and the order was right in 87% of the pairs whose measurements differ by over 30%."}, {"for": ["Ru"], "about": "The work of separation is the energy to part the crystal at a cut, per unit area, and so is the sum of the two new faces' energies. The rigid one moves the two sides apart with no atom relaxed, and the traction is its slope with the opening. The relaxed work's change for each guest is the guest's energy on the new face less that in the crystal, which is the segregation energy in Rice and Wang's theory of embrittlement. A negative one weakens the crystal. The number of guests is fixed, as in a fast fracture, and every cell is neutral. r²SCAN relaxed a member in VASP 6.6.1 (a patched build), and any other functional is a single point on its structures, strained to its own lattice but for HSE06 and r²SCAN+rVV10. On the cases calculated so far, the main method missed its check against published measurements, most of them taken from abstracts or at second hand: against solutes' measured enthalpies of segregation to elements' surfaces, the sign was right in 63 of 69. The size was off by 85% (0.33 eV) at the median of 30, and typically 1.7 times the measured one, and the order was right in 87% of the pairs whose measurements differ by over 30%."}], "members": [{"member": "Co", "PBEsol": 0.15, "r2SCAN": 0.04, "RPBE": 0.16, "r2SCAN+rVV10": 0.06}, {"member": "Ru", "r2SCAN": 0.04, "PBEsol": 0.02, "RPBE": 0.09, "r2SCAN+rVV10": 0.05}], "agreement": {"margin": 0.03, "all methods": {"on_each_member's_sign": {"agree": 1, "disagree": 0, "too_close_to_tell": 1}, "on_each_pair's_order": {"agree": 0, "disagree": 0, "too_close_to_tell": 1}}, "r2SCAN against PBEsol": {"on_each_member's_sign": {"agree": 1, "disagree": 0, "too_close_to_tell": 1}, "on_each_pair's_order": {"agree": 0, "disagree": 0, "too_close_to_tell": 1}, "mean_difference": -0.045, "mean_absolute_difference_as_percent_of_the_mean_size": 76.5, "mean_absolute_difference_in_changes_between_members_as_percent_of_their_mean_size": 100.0}, "RPBE against PBEsol": {"on_each_member's_sign": {"agree": 1, "disagree": 0, "too_close_to_tell": 1}, "on_each_pair's_order": {"agree": 1, "disagree": 0}, "mean_difference": 0.04, "mean_absolute_difference_as_percent_of_the_mean_size": 47.1, "mean_absolute_difference_in_changes_between_members_as_percent_of_their_mean_size": 46.2}, "r2SCAN+rVV10 against PBEsol": {"on_each_member's_sign": {"agree": 1, "disagree": 0, "too_close_to_tell": 1}, "on_each_pair's_order": {"agree": 0, "disagree": 0, "too_close_to_tell": 1}, "mean_difference": -0.03, "mean_absolute_difference_as_percent_of_the_mean_size": 70.6, "mean_absolute_difference_in_changes_between_members_as_percent_of_their_mean_size": 92.3}}}, {"quantity": "the change in the peak of the rigid traction, in per cent", "methods_and_checks": [{"for": ["Co"], "about": "The work of separation is the energy to part the crystal at a cut, per unit area, and so is the sum of the two new faces' energies. The rigid one moves the two sides apart with no atom relaxed, and the traction is its slope with the opening. The relaxed work's change for each guest is the guest's energy on the new face less that in the crystal, which is the segregation energy in Rice and Wang's theory of embrittlement. A negative one weakens the crystal. The number of guests is fixed, as in a fast fracture, and every cell is neutral. PBEsol relaxed a member in VASP 6.6.1 (a patched build), and any other functional is a single point on its structures, strained to its own lattice but for HSE06 and r²SCAN+rVV10. On the cases calculated so far, the main method missed its check against published measurements, most of them taken from abstracts or at second hand: against solutes' measured enthalpies of segregation to elements' surfaces, the sign was right in 63 of 69. The size was off by 85% (0.33 eV) at the median of 30, and typically 1.7 times the measured one, and the order was right in 87% of the pairs whose measurements differ by over 30%."}, {"for": ["Ru"], "about": "The work of separation is the energy to part the crystal at a cut, per unit area, and so is the sum of the two new faces' energies. The rigid one moves the two sides apart with no atom relaxed, and the traction is its slope with the opening. The relaxed work's change for each guest is the guest's energy on the new face less that in the crystal, which is the segregation energy in Rice and Wang's theory of embrittlement. A negative one weakens the crystal. The number of guests is fixed, as in a fast fracture, and every cell is neutral. r²SCAN relaxed a member in VASP 6.6.1 (a patched build), and any other functional is a single point on its structures, strained to its own lattice but for HSE06 and r²SCAN+rVV10. On the cases calculated so far, the main method missed its check against published measurements, most of them taken from abstracts or at second hand: against solutes' measured enthalpies of segregation to elements' surfaces, the sign was right in 63 of 69. The size was off by 85% (0.33 eV) at the median of 30, and typically 1.7 times the measured one, and the order was right in 87% of the pairs whose measurements differ by over 30%."}], "members": [{"member": "Co", "PBEsol": 1.1, "r2SCAN": -3.3, "RPBE": 1.5, "r2SCAN+rVV10": -3.1}, {"member": "Ru", "r2SCAN": -0.1, "PBEsol": -0.2, "RPBE": 0.2, "r2SCAN+rVV10": -0.3}], "agreement": {"margin": 1.0, "all methods": {"on_each_member's_sign": {"agree": 0, "disagree": 1, "too_close_to_tell": 1}, "on_each_pair's_order": {"agree": 0, "disagree": 1}}, "r2SCAN against PBEsol": {"on_each_member's_sign": {"agree": 0, "disagree": 1, "too_close_to_tell": 1}, "on_each_pair's_order": {"agree": 0, "disagree": 1}, "mean_difference": -2.15, "mean_absolute_difference_as_percent_of_the_mean_size": null, "mean_absolute_difference_in_changes_between_members_as_percent_of_their_mean_size": 346.2}, "RPBE against PBEsol": {"on_each_member's_sign": {"agree": 1, "disagree": 0, "too_close_to_tell": 1}, "on_each_pair's_order": {"agree": 1, "disagree": 0}, "mean_difference": 0.4, "mean_absolute_difference_as_percent_of_the_mean_size": null, "mean_absolute_difference_in_changes_between_members_as_percent_of_their_mean_size": 0.0}, "r2SCAN+rVV10 against PBEsol": {"on_each_member's_sign": {"agree": 0, "disagree": 1, "too_close_to_tell": 1}, "on_each_pair's_order": {"agree": 0, "disagree": 1}, "mean_difference": -2.15, "mean_absolute_difference_as_percent_of_the_mean_size": null, "mean_absolute_difference_in_changes_between_members_as_percent_of_their_mean_size": 315.4}}}]}